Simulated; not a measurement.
{"film": "amorphous Ga–Zn oxide (Ga:Zn = 1:1)", "defect": "one added F", "series": "Added F atoms in amorphous Ga–Zn oxide (Ga:Zn = 1:1), from site to site", "method": "Plane-wave PAW DFT in our DFT code, at the one k-point (¼, ¼, ¼) and at the film's own fixed lattice. r²SCAN found the structures, with the middle of a smooth cutoff at 330 eV in the searches and then at 540 eV. HSE06, DD-PBE0 and HISS are single points at those structures, at 510 eV. DD-PBE0 has 1/ε∞ = 0.306 of exact exchange, by the film's calculated ε∞, and HISS is a double range-separated hybrid. An even number of electrons was relaxed without spin, and then tested for a lower magnetic state in r²SCAN, but not in the hybrids. \"HSE06, relaxed\" is no single point, but has each structure converged again in HSE06. At each charge DFT relaxed starting structures about the site. Where a first round of those gave a form of the wanted sort, with an even number of electrons, a learned potential proposed more. The lowest form of that sort was taken, which needn't be the lowest in the cell. Where hops were searched, it then settled, step by step, into any lower minimum that it reaches with its charge kept, either over less than 0.2 eV or, if that minimum is no hop away, by a way no higher than its lowest hop. The film wasn't annealed about it. Only the ion F⁻ was searched, between the film's atoms or in the place of an O that it pushes out. The first starts lay within about 3.5 Å of the chosen O, and were followed wherever they relaxed to. A hop moves the defect by over 1.5 Å, or changes which anions are bonded to each other. It keeps its charge all the way, and in r²SCAN has a barrier back of at least 0.15 eV. Ways on which the charge leaves for a band weren't aimed at, and don't count. A move of under 2.5 Å counts only if the ion both loses a metal and gains one. Changing places with an O was hardly searched. A hop may only cross the void that it's in, and leaving that can take several times as much, so the lowest doesn't show how mobile it is. A hop's barrier is r²SCAN's highest saddle over the start, with no zero-point energy or correction for images. Where it has several, those within 0.1 eV of that one were tested too, and some lower ones, as where its prefactor is large. Its rate adds the waiting time over any of them that lengthens the wait by a quarter or more in some method. An untested one may still be the slowest. A rate is along that one way, and counts no time in any minimum but the start. A hop's end may fall further. A single hop may be undone, so these aren't the activation energies of diffusion. Climbing-image nudged elastic bands (NEBs) ran towards the likeliest neighbouring minima. A saddle was sought at each hump, and any that converged was relaxed down both sides, until saddles, or NEBs with no hump, joined the two ends, or a few rounds had run. The lowest hops found are given, with each sort of end in turn. Rates are from harmonic transition-state theory with quantum modes and no thermal expansion, times Skodje and Truhlar's tunnelling factor for a parabolic barrier. A prefactor is one saddle's rate divided by exp(−barrier/kT), so it includes the zero-point energy, which the barrier leaves out. Every method's rate has r²SCAN's prefactor, in which any other mode within 15 cm⁻¹ of zero counts as 15. The modes are the whole cell's, at the lower cutoff. Structures and charges are r²SCAN's. A way that was still unjoined after a few rounds of NEBs was dropped, unless those put it under every joined hop, in which case more were run. In, Ga and Zn count as bonded to O, F or N within 2.65, 2.35 and 2.5 Å, and to Cl within 0.35 more. Two anions are bonded within 2.1 Å, or 2.3 with Cl. A metal's count of O leaves out an added O₂. Its bond to O is broken or made if it passes that length by 0.15 Å on both sides.", "film's_making": "The film is modelled by 8 cubic, periodic and stoichiometric cells of 162 atoms, with no surface and no hydrogen of their own. A learned potential cooled each from a melt, at 10 K/ps from 1,900 to 700 K, at no pressure. r²SCAN relaxed the cells to zero pressure, though a cube keeps a shear stress of about 1 GPa, and aged them: it put a vacancy (neutral, and +2) or a proton at each O, or a hydride beside each metal atom, relaxed, undid that and relaxed again, and kept any form that was over 0.04 eV lower with no O–O or metal–metal bond. A wider search can still find lower ones. A sputtered or ALD film isn't made so, and its structure may differ.", "known_errors": "At 14 sites of seven such defects in two compositions, r²SCAN's search was repeated with about twice the starts and paths. Two, of F and Cl in an O's place, found lower starts and hadn't ended. Of the others' 14 lowest barriers, eight stayed within 0.05 eV, and six fell, by 3 to 23%, so a lower hop is often missed. Converged again in cells four times as large, in r²SCAN at the lower cutoff, 13 barriers moved by 0.06 eV (root mean square; 4% of their mean), and one of them by about 20%. Another, which moves 26 atoms, didn't converge there. At the same structures, 94 r²SCAN barriers, none of them O₂'s, differed in VASP by 0.05 eV (root mean square; 4% of their mean), and the oxide ion's by 9%. Against the RPA at the same structures, 131 barriers of F, Cl, N₂ and the oxide ion differed by 8% in r²SCAN, 4% in HSE06, 5% in DD-PBE0 and 14% in HISS (root mean squares, over their mean of 1.3 eV). These defects' prefactors weren't tested, and nor was the harmonic approximation.", "lab_check": "We know of no measured barrier or rate that is surely this defect's, so these values are unchecked.", "cell": {"atoms": "Ga36 Zn36 O90", "side_Å": 12.71, "film's_density_g/cm³": 5.17}, "site": "cell 3, site 89, an O that was chosen at random, apart from its cell's others", "charges": [{"charge": "−1", "start": {"it_is": "a fluoride ion", "its_anions": [{"atom": "F", "its_metals_(and_how_many_O_each_has)": "Ga at 1.87 Å (4 O), Zn at 2.15 Å (3 O)", "Bader_charge_e": -0.79}]}, "search": "21 relaxations at neighbouring places, 25 NEBs and 25 saddles, some of which may be the same", "hops": [{"hop": "F moves to another place", "its_move_Å": 3.42, "its_metals": {"kept": "none", "lost": "GaZn", "gained": "GaZn"}, "saddles_on_the_way": 3, "film's_change": {"furthest_move": "F by 3.42 Å", "move_over_0.5_Å": "1 F, 4 O, 3 Zn and 1 Ga", "bonds_broken": "1 Ga–O and 6 Zn–O", "bonds_made": "2 Ga–O and 2 Zn–O"}, "saddle": {"its_unstable_mode_moves_most": "F", "its_anions": [{"atom": "F", "its_metals_(and_how_many_O_each_has)": "Ga at 2.03 Å (5 O), Zn at 2.09 Å (3 O)", "Bader_charge_e": -0.81}], "atoms_within_3.5_Å_of_the_moving_F_xyz": "F 0.00 0.00 0.00; Ga 0.46 1.93 -0.44; Zn -1.77 -0.95 0.58; O -1.24 1.67 -1.31; Ga -1.26 0.06 -2.20; O 1.40 1.43 1.60; O 2.26 1.03 -0.79; Ga 2.57 0.23 0.94; O -0.78 -2.33 1.40; O -2.37 -1.01 -1.29; O 0.28 -0.77 -2.87; O 2.40 -1.56 1.07; Zn 0.89 -2.03 2.22; Zn 2.42 -0.50 -2.08; Ga 0.59 1.04 3.18; O -3.01 -0.02 1.68", "imaginary_wavenumber_cm⁻¹": 49}, "end": {"it_is": "a fluoride ion", "its_anions": [{"atom": "F", "its_metals_(and_how_many_O_each_has)": "Ga at 1.96 Å (4 O), Zn at 2.12 Å (3 O)", "Bader_charge_e": -0.8}]}, "end_over_the_start_eV": {"r²SCAN": 1.53, "HSE06": 1.58, "DD-PBE0": 1.63, "HISS": 1.66, "HSE06, relaxed": 1.58}, "barrier_eV": {"r²SCAN": 1.71, "HSE06": 1.76, "DD-PBE0": 1.82, "HISS": 1.85, "HSE06, relaxed": 1.77}, "barrier's_range_across_methods": {"eV": 0.15, "percent_of_their_mean": 8}, "zero-point_change_eV": 0.0, "other_saddles_that_slow_it": [{"over_r²SCAN's_highest_eV": {"r²SCAN": -0.03, "HSE06": -0.01, "DD-PBE0": 0.01, "HISS": 0.01}, "imaginary_wavenumber_cm⁻¹": 55, "zero-point_change_eV": -0.01, "prefactor_THz": {"100 °C": 5.3, "250 °C": 5.3, "400 °C": 5.2}}, {"over_r²SCAN's_highest_eV": {"r²SCAN": -0.04, "HSE06": -0.03, "DD-PBE0": -0.03, "HISS": -0.07}, "imaginary_wavenumber_cm⁻¹": 71, "zero-point_change_eV": 0.0, "prefactor_THz": {"100 °C": 7.4, "250 °C": 7.8, "400 °C": 8.0}}], "rates": {"100 °C": {"prefactor_THz": 3.0, "log10_of_the_rate_per_second": {"r²SCAN": -10.7, "HSE06": -11.6, "DD-PBE0": -12.3, "HISS": -12.8, "HSE06, relaxed": -11.7}, "range_in_decades": 2.1}, "250 °C": {"prefactor_THz": 3.2, "log10_of_the_rate_per_second": {"r²SCAN": -4.1, "HSE06": -4.7, "DD-PBE0": -5.3, "HISS": -5.6, "HSE06, relaxed": -4.8}, "range_in_decades": 1.5}, "400 °C": {"prefactor_THz": 3.2, "log10_of_the_rate_per_second": {"r²SCAN": -0.5, "HSE06": -1.0, "DD-PBE0": -1.4, "HISS": -1.6, "HSE06, relaxed": -1.0}, "range_in_decades": 1.2}}, "notes": ["Its rates count the other saddles given too, while the barrier and the prefactor beside them are those of r²SCAN's highest alone. A height over it is from single points at both saddles, as the search left them, with spin tested only at a narrow gap. Relaxed HSE06 takes HSE06's."]}, {"hop": "F moves to another place", "its_move_Å": 2.68, "its_metals": {"kept": "none", "lost": "GaZn", "gained": "Ga3"}, "saddles_on_the_way": 1, "film's_change": {"furthest_move": "F by 2.68 Å", "move_over_0.5_Å": "1 F, 2 O, 2 Zn and 1 Ga", "bonds_broken": "5 Zn–O", "bonds_made": "1 Ga–O and 1 Zn–O"}, "saddle": {"its_unstable_mode_moves_most": "O", "its_anions": [{"atom": "F", "its_metals_(and_how_many_O_each_has)": "Ga at 1.98 Å (4 O), Ga at 2.19 Å (4 O), Ga at 2.23 Å (4 O)", "Bader_charge_e": -0.82}], "moving_O's_metals": "Ga at 1.81 Å (4 O), Zn at 1.97 Å (4 O)", "atoms_within_3.5_Å_of_the_moving_O_xyz": "O 0.00 0.00 0.00; Ga 0.09 1.45 -1.07; Zn -1.80 -0.76 0.26; Zn 2.33 0.56 0.84; O 1.90 1.57 -0.89; Zn 0.49 -2.18 1.51; O 2.20 -1.43 0.82; Zn 2.16 -1.53 -1.10; O -1.31 2.57 -0.66; F -0.78 -2.53 -1.37; O -1.35 -2.46 1.12; O -2.62 0.63 1.46; Zn 0.11 1.13 2.90; Ga -2.07 2.31 0.99; O -2.90 -0.77 -1.30", "imaginary_wavenumber_cm⁻¹": 92}, "end": {"it_is": "a fluoride ion", "its_anions": [{"atom": "F", "its_metals_(and_how_many_O_each_has)": "Ga at 2.00 Å (4 O), Ga at 2.06 Å (4 O), Ga at 2.15 Å (4 O)", "Bader_charge_e": -0.81}]}, "end_over_the_start_eV": {"r²SCAN": 1.4, "HSE06": 1.54, "DD-PBE0": 1.61, "HISS": 1.72, "HSE06, relaxed": 1.54}, "barrier_eV": {"r²SCAN": 1.91, "HSE06": 2.09, "DD-PBE0": 2.19, "HISS": 2.37, "HSE06, relaxed": 2.09}, "barrier's_range_across_methods": {"eV": 0.46, "percent_of_their_mean": 22}, "zero-point_change_eV": -0.06, "rates": {"100 °C": {"prefactor_THz": 43.0, "log10_of_the_rate_per_second": {"r²SCAN": -12.2, "HSE06": -14.6, "DD-PBE0": -16.0, "HISS": -18.4, "HSE06, relaxed": -14.6}, "range_in_decades": 6.2}, "250 °C": {"prefactor_THz": 34.0, "log10_of_the_rate_per_second": {"r²SCAN": -4.9, "HSE06": -6.6, "DD-PBE0": -7.6, "HISS": -9.3, "HSE06, relaxed": -6.6}, "range_in_decades": 4.4}, "400 °C": {"prefactor_THz": 30.0, "log10_of_the_rate_per_second": {"r²SCAN": -0.9, "HSE06": -2.2, "DD-PBE0": -2.9, "HISS": -4.3, "HSE06, relaxed": -2.2}, "range_in_decades": 3.4}}}], "barriers_of_the_other_hops_that_were_found,_in_r²SCAN_at_the_lower_cutoff_eV": [1.99, 2.5]}], "note_on_the_runs": "A run of rough relaxations has up to four, with the time of all and the steps of the longest.", "run_times": ["rough r²SCAN relaxations of a search, in our DFT code, 6 runs (163 atoms): 149 to 1,518 s each on 4 vCPUs (AMD EPYC, AMD EPYC 9755, Intel Xeon).", "rough r²SCAN bands, with their saddles and descents, in our DFT code, 25 runs (163 atoms): 234 to 3,735 s each on 4 vCPUs (AMD EPYC, AMD EPYC 9755, Intel Xeon).", "r²SCAN saddle search and single point, in our DFT code, 2 runs (163 atoms): 192 to 519 s each on 8 vCPUs (AMD EPYC, Intel Xeon).", "single points in HSE06, DD-PBE0, HISS, with the search for lower states, in our DFT code, 4 runs (163 atoms): 37 to 44 s each on one H100.", "HSE06 saddle search and single point, in our DFT code, 2 runs (163 atoms): 27 to 44 s each on one H100.", "r²SCAN relaxation and single point, in our DFT code, 2 runs (163 atoms): 157 to 397 s each on 8 vCPUs (AMD EPYC, Intel Xeon).", "HSE06 relaxation and single point, in our DFT code, 2 runs (163 atoms): 20 to 21 s each on one H100.", "the whole cell's rough r²SCAN force constants, by finite differences, in our DFT code, 5 runs (163 atoms): 185 to 236 s each on one H100.", "single points in r²SCAN, HSE06, DD-PBE0, HISS, with the search for lower states, in our DFT code, 3 runs (163 atoms): 41 to 76 s each on one H100."]}